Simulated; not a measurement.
{"material": "Cccm SrGa₂Te₄(010) on P-3m1 BaMg₂P₂(0001)", "family": "junctions of semiconductors and insulators", "design": {"substrate": "BaMg2P2", "film": "SrGa2Te4", "fit": 1}, "method": "One abrupt interface between two stoichiometric slabs in vacuum, at 0 K, with the film strained to the substrate. Indices are on the axes of each space group's standard setting. Each crystal was relaxed beforehand in r²SCAN+rVV10 in VASP. The learned potential PET-MAD ranked its faces and endings, and with D3 chose the arrangement, and but for magnetic metals and some other magnets set the film's thinning and inner displacements and each slab's far face, which DFT holds as they are. r²SCAN+rVV10 in our DFT code (PAW, 480 eV, dipole correction) relaxed up to 6 Å on each side of the interface, and the same atoms of each slab alone, for up to three pairs of endings. The values are those of the pair with the highest work of separation less the cost of its two cuts, which is the potential's less what the bare slabs gain in DFT. Band edges are those of the unstrained bulk crystals in HSE06, plus any spin–orbit shift from r²SCAN in VASP, lined up by the atoms' potentials in each slab's middle, and followed to the interface along any field there.", "check_against_measurements": {"summary": "The valence offsets were compared with published measurements on 103 pairs, whatever face was measured, and the conduction offsets on 40, many of them derived from measured gaps. They were 0.91 and 0.93 eV off (root mean square). Half of the valence offsets were within 0.38 eV, but 19 missed by over 1 eV, and the worst by 3.9 eV. Sorted afterwards, those with a face that is said to be made neutral by a partly filled plane, or with a warning of a field, did no better than predicting no change, and those with a gap of over 6 eV were about 1.2 eV off. The work and the dipole are unchecked. About a fifth of the library was added after this comparison: most of its magnets, ordered alloys and semimetals, every crystal of over 24 atoms, and those with Pr, Nd or a noble gas.", "properties": {"valence offset": {"bar": "missed, with a mean error in a change of 0.92 eV, against a bar of 0.35 and 1.76 for predicting no change", "least_change_taken_as_resolved": "0.95 eV"}, "conduction offset": {"bar": "missed, with a mean error in a change of 0.70 eV, against a bar of 0.35 and 1.42 for predicting no change", "least_change_taken_as_resolved": "0.95 eV"}}}, "known_limit": "Our DFT code often warns that a k-mesh, which is shifted off Γ, lacks the crystal's symmetry. For 107 bulk crystals with that warning, the HSE06 gaps were within 0.1 eV of VASP's. Its effect on the slabs is untested.", "warnings": ["Nothing tests how far the two crystals would react in time, or whether this interface could be grown. Other faces, endings or oxygen contents can give very different values."], "caution": "Some of these results are doubtful; see the notes after them.", "substrate": {"formula": "BaMg2P2", "space_group": "P-3m1", "lattice_lengths_A": [4.35, 4.35, 7.578], "face": "(0001)", "cells_in_the_ending": 1, "outer_planes_before_relaxing": "Mg, P at 0.8 Å, Ba at 2.9 Å", "on_the_relaxed_bare_face": "each element's outermost atom lies at a depth of 0.0 Å for Mg, 0.6 Å for P and 2.7 Å for Ba", "hse06_gap_eV": 1.76, "r2scan_rvv10_gap_without_spin_orbit_coupling_eV": 1.44, "spin_orbit_coupling_included": true, "bare_ionisation_energy_eV": 4.38, "bare_electron_affinity_eV": 2.63}, "film": {"formula": "SrGa2Te4", "space_group": "Cccm", "lattice_lengths_A": [6.724, 11.68, 11.715], "face": "(010)", "cells_in_the_ending": 1, "outer_planes_before_relaxing": "Sr, Te₂ at 0.9 Å, Ga₄Te₄ at 2.9 Å (the cut goes through a plane of Sr₂, and leaves it partly filled, with Sr)", "on_the_relaxed_bare_face": "each element's outermost atom lies at a depth of 0.0 Å for Sr, 0.2 Å for Te and 2.3 Å for Ga", "note": "The lattice lengths are the unstrained crystal's, and the bare levels the strained film's.", "hse06_gap_eV": 0.85, "r2scan_rvv10_gap_without_spin_orbit_coupling_eV": 0.66, "spin_orbit_coupling_included": true, "bare_ionisation_energy_eV": 3.96, "bare_electron_affinity_eV": 3.11}, "fit": "2 cells of SrGa₂Te₄(010) on 9 of BaMg₂P₂(0001), with [10-1] along [11-20], in 147.5 Å² and 247 atoms; the film is strained by −2.9% and −3.5% in the plane and +2.4% along its normal", "values": {"valence_offset_eV": 0.16, "conduction_offset_eV": -0.75, "work_of_separation_J_per_m2": 0.47, "shortest_distance_across_A": 2.9, "interface_dipole_eV": -0.26, "alignment": "straddling (type I), with the lower conduction edge in SrGa₂Te₄ and the higher valence edge in SrGa₂Te₄"}, "standard_errors": {}, "definitions": {"valence_offset_eV": "The film's valence edge less the substrate's.", "conduction_offset_eV": "The film's conduction edge less the substrate's.", "work_of_separation_J_per_m2": "The energy to part the interface into two relaxed slabs, with the film still strained.", "shortest_distance_across_A": "The shortest distance between an atom of the substrate and one of the film.", "interface_dipole_eV": "How far joining raises the film's levels against the substrate's, from where a common vacuum level puts them."}, "search": ["the learned potential PET-MAD, with D3's dispersion, relaxed 32 placings, and has a work of separation of 0.52 J/m² for this one", "BaMg₂P₂ ends, before relaxing and in one cell of its face, in Mg, P at 0.8 Å, Ba at 2.9 Å", "SrGa₂Te₄ ends, before relaxing and in one cell of its face, in Sr, Te₂ at 0.9 Å, Ga₄Te₄ at 2.9 Å (the cut goes through a plane of Sr₂, and leaves it partly filled, with Sr)"], "other_endings": [], "bonding": "shortest distance across 2.90 Å (Te–Mg, the film's atom first); contacts within 1.17 times their covalent radii and 0.7 Å of both atoms' shortest: Te–Mg 2.7 per nm² at 2.90–3.18 Å, Sr–P 2.0 per nm² at 2.99–3.37 Å, Sr–Mg 3.4 per nm² at 3.20–3.58 Å", "structure": {"cell_A": [[13.05, 0.0, 0.0], [-6.525, 11.302, 0.0], [0.0, 0.0, 60.48]], "symbols": "Mg P Ba P Mg Mg P Ba P Mg Mg P Ba P Mg Mg P Ba P Mg Mg P Ba P Mg Mg P Ba P Mg Mg P Ba P Mg Mg P Ba P Mg Mg P Ba P Mg Mg P Ba P Mg Mg P Ba P Mg Mg P Ba P Mg Mg P Ba P Mg Mg P Ba P Mg Mg P Ba P Mg Mg P Ba P Mg Mg P Ba P Mg Mg P Ba P Mg Mg P Ba P Mg Mg P Ba P Mg Mg P Ba P Mg Mg P Ba P Mg Mg P Ba P Mg Mg P Ba P Mg Mg P Ba P Mg Mg P Ba P Mg Mg P Ba P Mg Sr Te Te Ga Ga Te Te Te Te Ga Ga Te Te Sr Sr Te Te Ga Ga Te Te Te Te Ga Ga Te Te Sr Sr Te Te Ga Ga Te Te Te Te Ga Ga Te Te Sr Sr Te Te Ga Ga Te Te Te Te Ga Ga Te Te Sr Sr Te Te Ga Ga Te Te Te Te Ga Ga Te Te Sr Sr Te Te Ga Ga Te Te Te Te Ga Ga Te Te Sr Sr Te Te Ga Ga Te Te Te Te Ga Ga Te Te Sr Sr Te Te Ga Ga Te Te Te Te Ga Ga Te Te Sr", "substrate_atoms": 135, "positions_from_the_learned_potential_A": [[2.17, 1.26, 7.45], [-0.0, 2.51, 8.0], [0.0, 0.0, 10.18], [2.17, 1.26, 12.27], [-0.0, 2.51, 13.02], [2.17, 1.26, 14.88], [-0.0, 2.51, 15.64], [0.0, 0.0, 17.74], [2.17, 1.26, 19.84], [-0.0, 2.51, 20.6], [2.17, 1.26, 22.46], [-0.0, 2.51, 23.22], [13.03, 0.02, 25.36], [2.17, 1.21, 27.44], [0.08, 2.63, 28.23], [-0.01, 5.02, 7.45], [-2.18, 6.28, 8.0], [-2.17, 3.77, 10.18], [-0.0, 5.02, 12.27], [-2.17, 6.28, 13.02], [-0.0, 5.02, 14.88], [-2.17, 6.28, 15.64], [10.88, 3.77, 17.74], [-0.0, 5.02, 19.84], [-2.17, 6.28, 20.6], [-0.0, 5.02, 22.46], [-2.17, 6.28, 23.22], [-2.17, 3.76, 25.4], [0.02, 5.07, 27.48], [-2.04, 6.51, 28.02], [-2.18, 8.79, 7.45], [-4.35, 10.05, 8.0], [-4.35, 7.54, 10.18], [-2.17, 8.79, 12.27], [-4.35, 10.05, 13.02], [-2.17, 8.79, 14.88], [-4.35, 10.05, 15.64], [-4.35, 7.53, 17.74], [-2.17, 8.79, 19.84], [-4.35, 10.05, 20.6], [-2.17, 8.79, 22.46], [-4.35, 10.05, 23.22], [8.69, 7.52, 25.27], [-2.14, 8.85, 27.13], [-4.21, 10.01, 27.87], [6.52, 1.26, 7.45], [4.35, 2.51, 8.0], [4.35, 0.0, 10.18], [6.52, 1.26, 12.27], [4.35, 2.51, 13.02], [6.52, 1.26, 14.88], [4.35, 2.51, 15.64], [4.35, 0.0, 17.74], [6.52, 1.26, 19.84], [4.35, 2.51, 20.6], [6.52, 1.26, 22.46], [4.35, 2.51, 23.22], [4.37, 0.05, 25.23], [6.5, 1.22, 27.36], [4.35, 2.49, 28.17], [4.34, 5.02, 7.45], [2.17, 6.28, 8.0], [2.18, 3.77, 10.18], [4.35, 5.02, 12.27], [2.17, 6.28, 13.02], [4.35, 5.02, 14.88], [2.17, 6.28, 15.64], [2.17, 3.77, 17.74], [4.35, 5.02, 19.84], [2.17, 6.28, 20.6], [4.35, 5.02, 22.46], [2.17, 6.28, 23.22], [2.18, 3.77, 25.34], [4.36, 5.02, 27.49], [2.22, 6.3, 28.2], [2.17, 8.79, 7.45], [-0.0, 10.05, 8.0], [0.0, 7.54, 10.18], [2.17, 8.79, 12.27], [-0.0, 10.05, 13.02], [2.17, 8.79, 14.88], [-0.0, 10.05, 15.64], [-0.0, 7.53, 17.74], [2.17, 8.79, 19.84], [-0.0, 10.05, 20.6], [2.17, 8.79, 22.46], [-0.0, 10.05, 23.22], [0.02, 7.52, 25.23], [2.08, 8.74, 27.32], [-0.04, 10.03, 28.04], [10.87, 1.26, 7.45], [8.7, 2.51, 8.0], [8.7, 0.0, 10.18], [10.88, 1.26, 12.27], [8.7, 2.51, 13.02], [10.88, 1.26, 14.88], [8.7, 2.51, 15.64], [8.7, 0.0, 17.74], [10.88, 1.26, 19.84], [8.7, 2.51, 20.6], [10.88, 1.26, 22.46], [8.7, 2.51, 23.22], [2.16, 11.3, 25.31], [10.95, 1.15, 27.79], [8.66, 2.35, 28.23], [8.69, 5.02, 7.45], [6.52, 6.28, 8.0], [6.53, 3.77, 10.18], [8.7, 5.02, 12.27], [6.52, 6.28, 13.02], [8.7, 5.02, 14.88], [6.52, 6.28, 15.64], [6.52, 3.77, 17.74], [8.7, 5.02, 19.84], [6.52, 6.28, 20.6], [8.7, 5.02, 22.46], [6.52, 6.28, 23.22], [6.53, 3.76, 25.37], [8.74, 5.06, 27.64], [6.46, 6.35, 28.18], [6.52, 8.79, 7.45], [4.35, 10.05, 8.0], [4.35, 7.54, 10.18], [6.52, 8.79, 12.27], [4.35, 10.05, 13.02], [6.52, 8.79, 14.88], [4.35, 10.05, 15.64], [4.35, 7.53, 17.74], [6.52, 8.79, 19.84], [4.35, 10.05, 20.6], [6.52, 8.79, 22.46], [4.35, 10.05, 23.22], [4.34, 7.51, 25.29], [6.56, 8.86, 27.52], [4.15, 9.84, 28.07], [1.34, 8.01, 53.03], [-0.42, 5.28, 52.85], [3.1, 10.74, 52.85], [0.4, 3.82, 50.8], [8.82, 0.9, 50.8], [-0.27, 9.07, 50.59], [-0.49, 1.38, 50.78], [6.22, 1.3, 50.6], [9.7, 3.34, 50.78], [2.04, 0.95, 50.67], [7.17, 3.78, 50.66], [-0.3, 5.21, 48.65], [2.98, 10.82, 48.65], [-0.29, 10.84, 47.75], [11.13, 2.36, 47.76], [1.31, 2.4, 46.84], [7.89, 2.32, 46.84], [-1.11, 6.6, 44.83], [3.8, 9.42, 44.83], [4.74, 0.56, 44.77], [-2.05, 4.16, 44.77], [1.21, 9.81, 44.78], [11.26, 0.56, 44.76], [0.54, 3.78, 44.7], [8.68, 0.94, 44.7], [1.37, 2.33, 42.7], [7.84, 2.4, 42.7], [1.34, 8.01, 41.78], [6.24, 10.83, 41.79], [-0.32, 5.22, 40.86], [3.0, 10.8, 40.86], [0.52, 3.77, 38.86], [8.69, 0.95, 38.86], [-0.16, 9.04, 38.79], [-0.42, 1.34, 38.79], [6.1, 1.33, 38.8], [9.63, 3.39, 38.79], [2.17, 0.95, 38.73], [7.04, 3.77, 38.73], [-0.26, 5.15, 36.72], [2.94, 10.87, 36.72], [-0.29, 10.84, 35.8], [11.13, 2.36, 35.81], [1.38, 2.3, 34.95], [7.86, 2.37, 34.98], [-1.0, 6.59, 32.96], [3.67, 9.45, 32.9], [4.75, 0.49, 32.65], [-1.94, 4.13, 33.08], [1.12, 9.86, 32.8], [11.19, 0.58, 32.87], [0.67, 3.8, 32.89], [8.59, 0.97, 32.84], [1.5, 2.5, 30.77], [7.56, 2.38, 30.87], [6.28, 11.05, 30.13], [4.6, 2.36, 53.03], [-3.68, 10.93, 52.85], [6.36, 5.09, 52.85], [-2.87, 9.47, 50.8], [5.55, 6.55, 50.8], [3.0, 3.42, 50.59], [-3.75, 7.03, 50.78], [2.95, 6.96, 50.6], [6.44, 8.99, 50.78], [-1.22, 6.6, 50.67], [3.9, 9.43, 50.66], [-3.57, 10.86, 48.65], [6.25, 5.16, 48.65], [2.97, 5.19, 47.75], [7.87, 8.01, 47.76], [-1.95, 8.05, 46.84], [4.63, 7.98, 46.84], [2.15, 0.95, 44.83], [7.06, 3.77, 44.83], [1.47, 6.21, 44.77], [-5.31, 9.81, 44.77], [4.47, 4.16, 44.78], [8.0, 6.21, 44.76], [-2.73, 9.43, 44.7], [5.41, 6.6, 44.7], [-1.89, 7.98, 42.7], [4.57, 8.05, 42.7], [4.6, 2.36, 41.78], [9.5, 5.18, 41.79], [-3.58, 10.87, 40.86], [6.26, 5.15, 40.86], [-2.74, 9.43, 38.86], [5.43, 6.6, 38.86], [3.11, 3.39, 38.79], [-3.68, 6.99, 38.79], [2.84, 6.98, 38.8], [6.37, 9.04, 38.79], [-1.1, 6.6, 38.73], [3.78, 9.42, 38.73], [-3.52, 10.8, 36.72], [6.2, 5.22, 36.72], [2.97, 5.19, 35.8], [7.87, 8.01, 35.81], [-1.96, 8.05, 34.88], [4.59, 8.06, 34.91], [2.22, 0.92, 32.89], [6.95, 3.85, 33.04], [1.55, 6.24, 32.86], [-5.29, 9.79, 32.75], [4.41, 4.23, 32.8], [7.89, 6.3, 32.91], [-2.7, 9.37, 32.69], [5.29, 6.68, 32.77], [-1.74, 7.79, 30.7], [4.39, 8.13, 30.69], [9.49, 4.95, 30.53]], "relaxed_positions_A": [[2.17, 1.26, 7.45], [-0.0, 2.51, 8.0], [0.0, 0.0, 10.18], [2.17, 1.26, 12.27], [0.0, 2.51, 13.02], [2.17, 1.26, 14.88], [0.0, 2.51, 15.64], [0.0, 0.0, 17.74], [2.17, 1.26, 19.84], [0.0, 2.51, 20.6], [2.17, 1.26, 22.46], [0.0, 2.51, 23.22], [13.03, 0.02, 25.35], [2.16, 1.2, 27.48], [0.07, 2.63, 28.22], [-0.01, 5.02, 7.45], [-2.18, 6.28, 8.0], [-2.17, 3.77, 10.18], [0.0, 5.02, 12.27], [-2.17, 6.28, 13.02], [0.0, 5.02, 14.88], [-2.17, 6.28, 15.64], [10.88, 3.77, 17.74], [0.0, 5.02, 19.84], [-2.17, 6.28, 20.6], [0.0, 5.02, 22.46], [-2.17, 6.28, 23.22], [-2.17, 3.75, 25.39], [0.01, 5.06, 27.48], [-2.04, 6.49, 27.99], [-2.18, 8.79, 7.45], [-4.35, 10.05, 8.0], [-4.35, 7.54, 10.18], [-2.17, 8.79, 12.27], [-4.35, 10.05, 13.02], [-2.17, 8.79, 14.88], [-4.35, 10.05, 15.64], [-4.35, 7.53, 17.74], [-2.17, 8.79, 19.84], [-4.35, 10.05, 20.6], [-2.17, 8.79, 22.46], [-4.35, 10.05, 23.22], [8.69, 7.52, 25.27], [-2.13, 8.85, 27.14], [-4.2, 10.0, 27.9], [6.52, 1.26, 7.45], [4.35, 2.51, 8.0], [4.35, 0.0, 10.18], [6.52, 1.26, 12.27], [4.35, 2.51, 13.02], [6.52, 1.26, 14.88], [4.35, 2.51, 15.64], [4.35, 0.0, 17.74], [6.52, 1.26, 19.84], [4.35, 2.51, 20.6], [6.52, 1.26, 22.46], [4.35, 2.51, 23.22], [4.36, 0.05, 25.24], [6.51, 1.23, 27.35], [4.36, 2.48, 28.17], [4.34, 5.02, 7.45], [2.17, 6.28, 8.0], [2.18, 3.77, 10.18], [4.35, 5.02, 12.27], [2.17, 6.28, 13.02], [4.35, 5.02, 14.88], [2.17, 6.28, 15.64], [2.17, 3.77, 17.74], [4.35, 5.02, 19.84], [2.17, 6.28, 20.6], [4.35, 5.02, 22.46], [2.17, 6.28, 23.22], [2.19, 3.76, 25.36], [4.36, 5.02, 27.5], [2.21, 6.3, 28.19], [2.17, 8.79, 7.45], [-0.0, 10.05, 8.0], [0.0, 7.54, 10.18], [2.17, 8.79, 12.27], [0.0, 10.05, 13.02], [2.17, 8.79, 14.88], [0.0, 10.05, 15.64], [0.0, 7.53, 17.74], [2.17, 8.79, 19.84], [0.0, 10.05, 20.6], [2.17, 8.79, 22.46], [0.0, 10.05, 23.22], [0.02, 7.52, 25.24], [2.08, 8.73, 27.32], [-0.03, 10.04, 28.04], [10.87, 1.26, 7.45], [8.7, 2.51, 8.0], [8.7, 0.0, 10.18], [10.88, 1.26, 12.27], [8.7, 2.51, 13.02], [10.88, 1.26, 14.88], [8.7, 2.51, 15.64], [8.7, 0.0, 17.74], [10.88, 1.26, 19.84], [8.7, 2.51, 20.6], [10.88, 1.26, 22.46], [8.7, 2.51, 23.22], [2.16, 11.3, 25.31], [10.95, 1.15, 27.79], [8.66, 2.36, 28.21], [8.69, 5.02, 7.45], [6.52, 6.28, 8.0], [6.53, 3.77, 10.18], [8.7, 5.02, 12.27], [6.52, 6.28, 13.02], [8.7, 5.02, 14.88], [6.52, 6.28, 15.64], [6.52, 3.77, 17.74], [8.7, 5.02, 19.84], [6.52, 6.28, 20.6], [8.7, 5.02, 22.46], [6.52, 6.28, 23.22], [6.53, 3.76, 25.37], [8.75, 5.06, 27.63], [6.48, 6.33, 28.15], [6.52, 8.79, 7.45], [4.35, 10.05, 8.0], [4.35, 7.54, 10.18], [6.52, 8.79, 12.27], [4.35, 10.05, 13.02], [6.52, 8.79, 14.88], [4.35, 10.05, 15.64], [4.35, 7.53, 17.74], [6.52, 8.79, 19.84], [4.35, 10.05, 20.6], [6.52, 8.79, 22.46], [4.35, 10.05, 23.22], [4.35, 7.5, 25.3], [6.56, 8.86, 27.55], [4.15, 9.85, 28.05], [1.33, 8.02, 53.09], [-0.43, 5.29, 52.91], [3.09, 10.74, 52.91], [0.39, 3.82, 50.86], [8.81, 0.9, 50.86], [-0.27, 9.08, 50.65], [-0.5, 1.39, 50.84], [6.21, 1.31, 50.65], [9.69, 3.34, 50.83], [2.04, 0.95, 50.72], [7.16, 3.78, 50.72], [-0.31, 5.21, 48.71], [2.98, 10.82, 48.7], [-0.3, 10.84, 47.81], [11.12, 2.36, 47.82], [1.3, 2.4, 46.9], [7.89, 2.33, 46.9], [-1.12, 6.6, 44.89], [3.79, 9.43, 44.89], [4.73, 0.57, 44.83], [-2.06, 4.17, 44.83], [1.2, 9.81, 44.83], [11.25, 0.57, 44.82], [0.53, 3.78, 44.76], [8.67, 0.95, 44.76], [1.36, 2.33, 42.75], [7.83, 2.4, 42.75], [1.33, 8.02, 41.83], [6.23, 10.84, 41.84], [-0.33, 5.23, 40.92], [2.99, 10.81, 40.92], [0.52, 3.78, 38.91], [8.68, 0.95, 38.91], [-0.16, 9.04, 38.85], [-0.43, 1.34, 38.85], [6.1, 1.34, 38.85], [9.62, 3.39, 38.84], [2.16, 0.95, 38.78], [7.04, 3.77, 38.78], [-0.27, 5.16, 36.77], [2.93, 10.88, 36.77], [-0.3, 10.84, 35.86], [11.12, 2.36, 35.86], [1.38, 2.31, 34.97], [7.85, 2.38, 34.99], [-1.02, 6.6, 32.98], [3.66, 9.45, 32.93], [4.73, 0.49, 32.68], [-1.96, 4.15, 33.12], [1.12, 9.87, 32.86], [11.19, 0.58, 32.9], [0.63, 3.8, 32.9], [8.6, 0.98, 32.85], [1.49, 2.52, 30.8], [7.56, 2.38, 30.89], [6.3, 11.04, 30.1], [4.59, 2.36, 53.09], [-3.69, 10.94, 52.91], [6.35, 5.09, 52.91], [-2.87, 9.48, 50.86], [5.55, 6.56, 50.86], [2.99, 3.43, 50.65], [-3.76, 7.04, 50.84], [2.95, 6.96, 50.65], [6.43, 9.0, 50.83], [-1.23, 6.6, 50.72], [3.9, 9.43, 50.72], [-3.57, 10.86, 48.71], [6.24, 5.17, 48.7], [2.97, 5.19, 47.81], [7.86, 8.01, 47.82], [-1.96, 8.05, 46.9], [4.62, 7.98, 46.9], [2.15, 0.95, 44.89], [7.05, 3.78, 44.89], [1.47, 6.22, 44.83], [-5.32, 9.82, 44.83], [4.47, 4.16, 44.83], [7.99, 6.22, 44.82], [-2.73, 9.43, 44.76], [5.41, 6.6, 44.76], [-1.9, 7.98, 42.75], [4.57, 8.05, 42.75], [4.6, 2.37, 41.83], [9.49, 5.19, 41.84], [-3.59, 10.88, 40.92], [6.26, 5.15, 40.92], [-2.75, 9.43, 38.91], [5.42, 6.6, 38.91], [3.1, 3.39, 38.85], [-3.69, 6.99, 38.85], [2.83, 6.99, 38.85], [6.36, 9.04, 38.84], [-1.1, 6.61, 38.78], [3.77, 9.42, 38.78], [-3.53, 10.81, 36.77], [6.2, 5.22, 36.77], [2.97, 5.19, 35.86], [7.86, 8.01, 35.86], [-1.98, 8.06, 34.91], [4.6, 8.05, 34.93], [2.2, 0.94, 32.9], [6.94, 3.85, 33.05], [1.52, 6.24, 32.93], [-5.3, 9.8, 32.79], [4.41, 4.25, 32.82], [7.9, 6.29, 32.94], [-2.71, 9.37, 32.7], [5.3, 6.69, 32.76], [-1.73, 7.81, 30.73], [4.36, 8.15, 30.73], [9.5, 4.96, 30.52]], "largest_force_eV_per_A": 0.035}, "notes_on_the_results": {"warnings": ["SrGa₂Te₄'s bare levels, and so the dipole, are those of its partly filled plane, and may be far from a real surface's. So may the line-up, where the crystals hardly bond."]}, "run_times": ["structure search with the learned potential PET-MAD and D3 (247 atoms): 261 s on 16 vCPUs (Intel Xeon).", "r²SCAN+rVV10 potentials and edges of a bulk crystal in our DFT code, 2 runs (5 to 14 atoms): 4 to 12 s each on 16 vCPUs (AMD EPYC, Intel Xeon).", "HSE06 band edges of a bulk crystal in our DFT code, 2 runs (5 to 14 atoms): 8 to 17 s each on 16 vCPUs (AMD EPYC).", "r²SCAN+rVV10 relaxation of a slab in our DFT code, 3 runs (112 to 247 atoms): 186 to 1,042 s each on 16 vCPUs (Intel Xeon).", "r²SCAN+rVV10 single point of a slab in our DFT code, 3 runs (112 to 247 atoms): 106 to 537 s each on 16 vCPUs (Intel Xeon)."]}